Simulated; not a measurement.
{"formula": "Pt2AuGe4", "space_group": "R-3m", "property": "plasma frequency and Fermi velocity", "method": {"name": "r²SCAN", "program": "The DFT code and BoltzTraP2 26.3.1", "known_error": "In our tests on 28 metals, its plasma frequencies missed the measured ones by 13% in the median and were mostly too high, most of all in the magnets Fe and FeSn, at 1.7 and 2.6 times the measured."}, "notes": ["BoltzTraP2 interpolated the bands from 198 irreducible k-points. The sums over the Fermi surface are at 300 K, without spin–orbit coupling. The plasma frequency is Drude's, unscreened. All electrons are taken to have one mean free path λ, which isn't calculated. Correlations that make electrons heavier are left out."], "structure": {"cell": {"a": 4.095, "c": 26.62}, "sites": [["Pt", "6c", 0, 0, 0.1023], ["Au", "3a", 0, 0, 0], ["Ge", "6c", 0, 0, 0.1988], ["Ge", "6c", 0, 0, 0.3897]], "relaxed_in": "r²SCAN", "starting_structure": "a guess, made by putting other elements into a known structure and scaling its cell"}, "values": {"plasma_frequency_eV": 5.45, "rms_fermi_velocity_1e5_m_per_s": 8.12, "resistivity_times_mean_free_path_1e-16_ohm_m2": 13.9, "lowest_plasma_frequency_eV": 3.95, "highest_plasma_frequency_eV": 6.07, "resistivity_times_mean_free_path_along_best_axis_1e-16_ohm_m2": 11.4, "resistivity_times_mean_free_path_along_worst_axis_1e-16_ohm_m2": 25.2}, "ground_state": {"method": "r²SCAN", "program": "dft", "energy_above_hull_meV_per_atom": 61, "magnetic_order": "none"}, "notes_on_the_results": {"notes": ["The plasma frequency is 6.07 eV in the ab plane and 3.95 along c, with a root mean square of 5.45. On their own k-mesh, these sums have 0.32 states per eV and atom at the Fermi level.", "The resistivity times λ is 11.4 × 10⁻¹⁶ Ω m² in the ab plane and 25.2 along c, with a harmonic mean of 13.9."]}, "run_times": {"this_property": ["r²SCAN single point with band energies, 2 runs (7 atoms, 432 k-points): 21 s (bands at 80 k-points) and 27 s (bands at 198 k-points) on 4 vCPUs (Intel Xeon).", "r²SCAN single point with band energies (7 atoms, 432 k-points, bands at 320 k-points): 9 s on 16 vCPUs (AMD EPYC).", "BoltzTraP2, band interpolation and Boltzmann transport, 2 runs (7 atoms, 6 bands): 7 s (80 irreducible k-points) and 8 s (198 irreducible k-points) on 4 vCPUs (AMD EPYC).", "Together these used 6.6 vCPU-minutes."]}}